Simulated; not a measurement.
{"series": "Ordered monolayers: R = 12,12,12-trifluorododecyl; R–SH → RS* + ½ H₂", "what_changes": "the face", "about": "These values are gathered from the members' own records, and the series may have further members that aren't given here. A pair of members is compared in the methods that have both. The methods disagree on it if two put it in opposite orders, each by more than any stated margin, and it's otherwise too close to tell if one is within that margin. Signs are counted likewise. A percentage is null where the mean size is within the margin. Agreement between methods doesn't show that they're right.", "quantities": [{"quantity": "the energy of the equation, per molecule, in eV", "methods_and_checks": ["Plane-wave PAW DFT in VASP 6.6.1, at 0 K with no vibrations. rev-vdW-DF2 relaxed the structures, and r²SCAN+rVV10, optB88-vdW and BEEF-vdW are single points on those. Each member's value is that of its density nearest to close packing, of up to three, leaving out any so crowded that a sparser layer is over 0.1 eV lower per molecule and lower even per area, and if possible any with an unbound molecule. Its note gives that density, which also moves its values. These calculations missed our marks against measured monolayers, as their changes of work function are off by 69 to 87%, mostly too negative, and their energies are unchecked. A second, harder search of 55 random layers found a packing over 0.1 eV lower for 3 of them, by up to 0.3 eV (16%). It moved their changes of work function, which depend strongly on the packing, by about 0.14 eV (12%) on average, and by up to 1.6 eV."], "members": [{"member": "bare Ag(111)", "note": "At 3.97 molecules per nm².", "rev-vdW-DF2": -1.67, "r²SCAN+rVV10": -1.89, "optB88-vdW": -2.12, "BEEF-vdW": -1.06}, {"member": "bare Al(111)", "note": "At 4.15 molecules per nm². This slab is thin: in single points with six more planes, three layers bound 0.05 to 0.14 eV (3 to 4%) more weakly, and their changes of work function were up to 0.1 eV (8%) more negative.", "rev-vdW-DF2": -2.18, "r²SCAN+rVV10": -2.13, "optB88-vdW": -2.64, "BEEF-vdW": -1.89}, {"member": "bare Co(0001)", "note": "At 3.81 molecules per nm².", "rev-vdW-DF2": -2.62, "r²SCAN+rVV10": -2.64, "optB88-vdW": -2.96, "BEEF-vdW": -1.98}, {"member": "bare Cu(100)", "note": "At 4.51 molecules per nm².", "rev-vdW-DF2": -2.4, "r²SCAN+rVV10": -2.7, "optB88-vdW": -2.8, "BEEF-vdW": -1.94}, {"member": "bare Cu(111)", "note": "At 4.55 molecules per nm².", "rev-vdW-DF2": -2.1, "r²SCAN+rVV10": -2.36, "optB88-vdW": -2.54, "BEEF-vdW": -1.51}, {"member": "bare Ir(111)", "note": "At 4.49 molecules per nm². ", "rev-vdW-DF2": -2.71, "r²SCAN+rVV10": -2.91, "optB88-vdW": -3.06, "BEEF-vdW": -2.09}, {"member": "bare Mo(110)", "note": "At 4.09 molecules per nm².", "rev-vdW-DF2": -3.47, "r²SCAN+rVV10": -3.66, "optB88-vdW": -3.83, "BEEF-vdW": -3.01}, {"member": "bare Ni(111)", "note": "At 3.85 molecules per nm².", "rev-vdW-DF2": -2.6, "r²SCAN+rVV10": -2.84, "optB88-vdW": -3.0, "BEEF-vdW": -1.71}, {"member": "bare NiAl(110)", "note": "At 4.33 molecules per nm².", "rev-vdW-DF2": -2.12, "r²SCAN+rVV10": -2.23, "optB88-vdW": -2.47, "BEEF-vdW": -1.65}, {"member": "bare Pt(111)", "note": "At 4.28 molecules per nm².", "rev-vdW-DF2": -2.53, "r²SCAN+rVV10": -2.73, "optB88-vdW": -2.87, "BEEF-vdW": -1.91}, {"member": "bare Rh(111)", "note": "At 4.02 molecules per nm².", "rev-vdW-DF2": -3.03, "r²SCAN+rVV10": -3.28, "optB88-vdW": -3.42, "BEEF-vdW": -2.4}, {"member": "bare Ru(0001)", "note": "At 3.97 molecules per nm².", "rev-vdW-DF2": -3.1, "r²SCAN+rVV10": -3.31, "optB88-vdW": -3.45, "BEEF-vdW": -2.53}, {"member": "bare RuAl(110)", "note": "At 3.99 molecules per nm².", "rev-vdW-DF2": -3.2, "r²SCAN+rVV10": -3.35, "optB88-vdW": -3.53, "BEEF-vdW": -2.67}, {"member": "bare Ta(110)", "note": "At 4.35 molecules per nm².", "rev-vdW-DF2": -3.76, "r²SCAN+rVV10": -4.09, "optB88-vdW": -4.09, "BEEF-vdW": -3.36}, {"member": "bare TiN(100)", "note": "At 4.48 molecules per nm².", "rev-vdW-DF2": -2.13, "r²SCAN+rVV10": -2.34, "optB88-vdW": -2.66, "BEEF-vdW": -1.64}, {"member": "bare W(110)", "note": "At 4.04 molecules per nm².", "rev-vdW-DF2": -3.38, "r²SCAN+rVV10": -3.59, "optB88-vdW": -3.7, "BEEF-vdW": -2.95}], "agreement": {"margin": 0.1, "all methods": {"on_each_member's_sign": {"agree": 16, "disagree": 0}, "on_each_pair's_order": {"agree": 96, "disagree": 7, "too_close_to_tell": 17}}, "r²SCAN+rVV10 against rev-vdW-DF2": {"on_each_member's_sign": {"agree": 16, "disagree": 0}, "on_each_pair's_order": {"agree": 103, "disagree": 0, "too_close_to_tell": 17}, "mean_difference": -0.191, "mean_absolute_difference_as_percent_of_the_mean_size": 7.3, "mean_absolute_difference_in_changes_between_members_as_percent_of_their_mean_size": 14.9}, "optB88-vdW against rev-vdW-DF2": {"on_each_member's_sign": {"agree": 16, "disagree": 0}, "on_each_pair's_order": {"agree": 105, "disagree": 0, "too_close_to_tell": 15}, "mean_difference": -0.384, "mean_absolute_difference_as_percent_of_the_mean_size": 14.3, "mean_absolute_difference_in_changes_between_members_as_percent_of_their_mean_size": 9.5}, "BEEF-vdW against rev-vdW-DF2": {"on_each_member's_sign": {"agree": 16, "disagree": 0}, "on_each_pair's_order": {"agree": 98, "disagree": 2, "too_close_to_tell": 20}, "mean_difference": 0.544, "mean_absolute_difference_as_percent_of_the_mean_size": 20.2, "mean_absolute_difference_in_changes_between_members_as_percent_of_their_mean_size": 21.6}}}, {"quantity": "the change of work function, in eV", "methods_and_checks": ["Plane-wave PAW DFT in VASP 6.6.1, at 0 K with no vibrations. rev-vdW-DF2 relaxed the structures, and r²SCAN+rVV10, optB88-vdW and BEEF-vdW are single points on those. Each member's value is that of its density nearest to close packing, of up to three, leaving out any so crowded that a sparser layer is over 0.1 eV lower per molecule and lower even per area, and if possible any with an unbound molecule. Its note gives that density, which also moves its values. These calculations missed our marks against measured monolayers, as their changes of work function are off by 69 to 87%, mostly too negative, and their energies are unchecked. A second, harder search of 55 random layers found a packing over 0.1 eV lower for 3 of them, by up to 0.3 eV (16%). It moved their changes of work function, which depend strongly on the packing, by about 0.14 eV (12%) on average, and by up to 1.6 eV."], "members": [{"member": "bare Ag(111)", "note": "At 3.97 molecules per nm².", "rev-vdW-DF2": 0.41, "r²SCAN+rVV10": 0.49, "optB88-vdW": 0.44, "BEEF-vdW": 0.63}, {"member": "bare Al(111)", "note": "At 4.15 molecules per nm². This slab is thin: in single points with six more planes, three layers bound 0.05 to 0.14 eV (3 to 4%) more weakly, and their changes of work function were up to 0.1 eV (8%) more negative.", "rev-vdW-DF2": 0.89, "r²SCAN+rVV10": 0.82, "optB88-vdW": 0.95, "BEEF-vdW": 0.99}, {"member": "bare Co(0001)", "note": "At 3.81 molecules per nm².", "rev-vdW-DF2": -1.06, "r²SCAN+rVV10": -1.14, "optB88-vdW": -1.01, "BEEF-vdW": -0.88}, {"member": "bare Cu(100)", "note": "At 4.51 molecules per nm².", "rev-vdW-DF2": 0.24, "r²SCAN+rVV10": 0.23, "optB88-vdW": 0.27, "BEEF-vdW": 0.43}, {"member": "bare Cu(111)", "note": "At 4.55 molecules per nm².", "rev-vdW-DF2": 0.09, "r²SCAN+rVV10": 0.06, "optB88-vdW": 0.12, "BEEF-vdW": 0.27}, {"member": "bare Ir(111)", "note": "At 4.49 molecules per nm². ", "rev-vdW-DF2": -0.29, "r²SCAN+rVV10": -0.26, "optB88-vdW": -0.23, "BEEF-vdW": -0.11}, {"member": "bare Mo(110)", "note": "At 4.09 molecules per nm².", "rev-vdW-DF2": -0.62, "r²SCAN+rVV10": -0.68, "optB88-vdW": -0.58, "BEEF-vdW": -0.46}, {"member": "bare Ni(111)", "note": "At 3.85 molecules per nm².", "rev-vdW-DF2": -0.01, "r²SCAN+rVV10": 0.11, "optB88-vdW": 0.03, "BEEF-vdW": 0.17}, {"member": "bare NiAl(110)", "note": "At 4.33 molecules per nm².", "rev-vdW-DF2": -0.22, "r²SCAN+rVV10": -0.34, "optB88-vdW": -0.16, "BEEF-vdW": -0.1}, {"member": "bare Pt(111)", "note": "At 4.28 molecules per nm².", "rev-vdW-DF2": -0.5, "r²SCAN+rVV10": -0.46, "optB88-vdW": -0.45, "BEEF-vdW": -0.31}, {"member": "bare Rh(111)", "note": "At 4.02 molecules per nm².", "rev-vdW-DF2": -0.4, "r²SCAN+rVV10": -0.33, "optB88-vdW": -0.37, "BEEF-vdW": -0.21}, {"member": "bare Ru(0001)", "note": "At 3.97 molecules per nm².", "rev-vdW-DF2": -0.88, "r²SCAN+rVV10": -0.88, "optB88-vdW": -0.83, "BEEF-vdW": -0.7}, {"member": "bare RuAl(110)", "note": "At 3.99 molecules per nm².", "rev-vdW-DF2": -0.03, "r²SCAN+rVV10": -0.04, "optB88-vdW": 0.01, "BEEF-vdW": 0.1}, {"member": "bare Ta(110)", "note": "At 4.35 molecules per nm².", "rev-vdW-DF2": -1.12, "r²SCAN+rVV10": -1.28, "optB88-vdW": -1.08, "BEEF-vdW": -1.03}, {"member": "bare TiN(100)", "note": "At 4.48 molecules per nm².", "rev-vdW-DF2": 2.75, "r²SCAN+rVV10": 2.98, "optB88-vdW": 2.81, "BEEF-vdW": 2.91}, {"member": "bare W(110)", "note": "At 4.04 molecules per nm².", "rev-vdW-DF2": -0.98, "r²SCAN+rVV10": -1.1, "optB88-vdW": -0.94, "BEEF-vdW": -0.87}], "agreement": {"margin": 0.3, "all methods": {"on_each_member's_sign": {"agree": 9, "disagree": 0, "too_close_to_tell": 7}, "on_each_pair's_order": {"agree": 92, "disagree": 0, "too_close_to_tell": 28}}, "r²SCAN+rVV10 against rev-vdW-DF2": {"on_each_member's_sign": {"agree": 10, "disagree": 0, "too_close_to_tell": 6}, "on_each_pair's_order": {"agree": 93, "disagree": 0, "too_close_to_tell": 27}, "mean_difference": -0.00563, "mean_absolute_difference_as_percent_of_the_mean_size": 11.7, "mean_absolute_difference_in_changes_between_members_as_percent_of_their_mean_size": 11.8}, "optB88-vdW against rev-vdW-DF2": {"on_each_member's_sign": {"agree": 10, "disagree": 0, "too_close_to_tell": 6}, "on_each_pair's_order": {"agree": 93, "disagree": 0, "too_close_to_tell": 27}, "mean_difference": 0.0444, "mean_absolute_difference_as_percent_of_the_mean_size": 6.8, "mean_absolute_difference_in_changes_between_members_as_percent_of_their_mean_size": 1.4}, "BEEF-vdW against rev-vdW-DF2": {"on_each_member's_sign": {"agree": 9, "disagree": 0, "too_close_to_tell": 7}, "on_each_pair's_order": {"agree": 94, "disagree": 0, "too_close_to_tell": 26}, "mean_difference": 0.16, "mean_absolute_difference_as_percent_of_the_mean_size": 24.4, "mean_absolute_difference_in_changes_between_members_as_percent_of_their_mean_size": 4.4}}}]}